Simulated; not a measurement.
{"material": "amorphous Al₅₆Y₂₅Sc₁₀Si₉ oxide", "family": "silicate, aluminate and oxynitride glasses", "design": {"Al": 56, "Mg": 0, "Sr": 0, "La": 0, "Y": 25, "Sc": 10, "Ta": 0, "Ti": 0, "nitrogen": 0}, "nominal_atomic_percent": {"Al": 22.0, "Y": 9.82, "Sc": 3.93, "Si": 3.54, "O": 60.71}, "method": "One small cell of this glass, which a learned potential quenched from the melt. r²SCAN in the DFT code relaxed the atoms without spin, in a cell whose volume the potential had set, and HSE06 was run on the result. A gap lies between a cell's highest filled and lowest empty levels at Γ, so tail and defect states count. The formation energy is from the elements' crystals and O₂ and N₂ molecules, with no correction. The quench is many orders of magnitude faster than any real melt's, and the glass has no hydrogen or pores, so a deposited film may be denser or lighter. This composition may crystallise or unmix when it is really melted.", "check_against_measurements": "None of these values has been checked against measurements.", "atoms_in_the_cell": {"Al": 18, "O": 49, "Sc": 4, "Si": 2, "Y": 8}, "shows_crystalline_order": false, "formation_energy_ev_per_atom": -3.35, "r2scan_gap_ev": 4.307, "hse06_gap_ev": 5.392, "relaxation": {"converged": true, "steps": 6, "energy_change_ev": -0.093, "largest_force_left_ev_per_angstrom": 0.037}, "structure_from_the_learned_potential": {"cubic_cell_side_angstrom": 10.019, "positions_angstrom": {"Al": [[0.02, 9.639, 8.674], [3.663, 6.411, 8.745], [7.848, 4.953, 8.314], [0.632, 6.49, 7.967], [3.108, 9.788, 8.276], [1.035, 7.184, 3.345], [4.354, 1.457, 6.897], [0.985, 5.022, 5.193], [3.996, 4.139, 6.52], [9.255, 2.333, 4.241], [6.062, 9.302, 5.326], [5.743, 0.377, 2.307], [6.327, 7.3, 7.375], [9.019, 6.872, 0.276], [9.149, 4.775, 2.715], [1.369, 1.581, 0.348], [1.713, 0.495, 3.484], [5.895, 6.033, 0.412]], "O": [[9.389, 0.685, 7.253], [4.797, 9.522, 1.088], [7.384, 7.238, 0.729], [7.379, 9.918, 1.823], [8.54, 3.362, 8.027], [0.665, 5.286, 3.418], [9.693, 8.487, 0.049], [5.313, 7.917, 6.086], [2.949, 2.502, 0.888], [0.984, 6.978, 5.164], [7.804, 2.568, 5.268], [1.881, 6.102, 9.139], [8.981, 3.006, 2.576], [3.005, 1.674, 3.538], [0.304, 3.317, 5.206], [2.125, 8.837, 3.846], [1.265, 0.553, 1.79], [0.048, 0.725, 4.165], [0.703, 5.069, 6.948], [3.846, 5.762, 7.124], [9.48, 0.959, 0.022], [5.51, 7.039, 8.962], [4.489, 0.836, 8.635], [3.275, 8.1, 8.3], [5.241, 2.087, 2.094], [0.698, 3.152, 9.787], [6.881, 4.573, 9.797], [0.51, 8.244, 7.527], [9.51, 5.401, 1.124], [5.402, 6.556, 2.041], [2.699, 4.505, 5.126], [7.657, 8.702, 4.892], [6.957, 1.658, 9.347], [3.012, 2.752, 7.112], [2.037, 6.905, 1.903], [9.508, 7.983, 2.891], [1.652, 0.491, 8.948], [5.875, 0.803, 6.159], [5.42, 3.127, 7.266], [3.584, 4.166, 2.671], [7.315, 8.705, 7.808], [9.05, 6.173, 8.683], [4.212, 5.115, 9.978], [3.757, 6.603, 4.115], [7.055, 5.698, 6.919], [3.18, 0.071, 6.503], [5.378, 9.336, 3.673], [7.828, 5.438, 3.709], [5.08, 4.366, 4.888]], "Sc": [[7.034, 4.433, 5.267], [7.495, 1.686, 7.2], [9.417, 9.687, 1.693], [8.597, 2.749, 0.128]], "Si": [[3.685, 2.525, 2.37], [3.817, 5.013, 4.065]], "Y": [[0.756, 2.849, 7.383], [3.103, 7.82, 5.965], [7.226, 7.53, 3.003], [9.615, 8.974, 5.618], [3.806, 8.014, 2.371], [6.432, 9.399, 9.64], [1.896, 4.941, 0.916], [5.081, 2.923, 9.517]]}}, "structure_relaxed_by_dft": {"cubic_cell_side_angstrom": 10.019, "positions_angstrom": {"Al": [[0.012, 9.642, 8.658], [3.658, 6.402, 8.74], [7.851, 4.946, 8.32], [0.604, 6.493, 7.974], [3.116, 9.787, 8.29], [1.022, 7.158, 3.324], [4.362, 1.454, 6.906], [0.975, 5.028, 5.185], [3.987, 4.142, 6.514], [9.258, 2.339, 4.241], [6.084, 9.313, 5.335], [5.74, 0.379, 2.316], [6.349, 7.308, 7.377], [9.007, 6.877, 0.3], [9.151, 4.771, 2.717], [1.37, 1.564, 0.346], [1.711, 0.503, 3.482], [5.885, 6.036, 0.407]], "O": [[9.389, 0.702, 7.243], [4.801, 9.526, 1.103], [7.374, 7.238, 0.752], [7.386, 9.911, 1.856], [8.558, 3.356, 8.05], [0.674, 5.27, 3.4], [9.66, 8.502, 0.041], [5.34, 7.917, 6.079], [2.949, 2.497, 0.898], [0.969, 6.961, 5.148], [7.804, 2.577, 5.265], [1.864, 6.087, 9.136], [8.994, 3.004, 2.57], [2.999, 1.683, 3.534], [0.308, 3.32, 5.2], [2.101, 8.853, 3.879], [1.276, 0.527, 1.783], [0.049, 0.74, 4.155], [0.678, 5.079, 6.941], [3.825, 5.768, 7.118], [9.49, 0.964, 0.037], [5.51, 7.045, 8.956], [4.476, 0.858, 8.645], [3.265, 8.092, 8.301], [5.24, 2.089, 2.116], [0.712, 3.139, 9.773], [6.865, 4.569, 9.788], [0.505, 8.244, 7.518], [9.498, 5.396, 1.125], [5.381, 6.58, 2.025], [2.693, 4.503, 5.13], [7.683, 8.732, 4.898], [6.986, 1.649, 9.319], [3.019, 2.744, 7.1], [2.019, 6.92, 1.872], [9.496, 7.975, 2.872], [1.648, 0.486, 8.943], [5.886, 0.799, 6.191], [5.436, 3.137, 7.265], [3.591, 4.177, 2.672], [7.321, 8.718, 7.815], [9.025, 6.191, 8.7], [4.202, 5.117, 9.969], [3.727, 6.605, 4.105], [7.07, 5.691, 6.915], [3.209, 0.056, 6.518], [5.386, 9.332, 3.686], [7.838, 5.422, 3.735], [5.072, 4.38, 4.898]], "Sc": [[7.02, 4.417, 5.277], [7.494, 1.665, 7.211], [9.417, 9.682, 1.696], [8.63, 2.745, 0.11]], "Si": [[3.688, 2.536, 2.371], [3.808, 5.018, 4.072]], "Y": [[0.761, 2.864, 7.361], [3.125, 7.822, 5.97], [7.194, 7.541, 3.016], [9.671, 8.946, 5.56], [3.784, 8.032, 2.365], [6.468, 9.346, 9.675], [1.898, 4.931, 0.906], [5.094, 2.922, 9.499]]}}, "run_times": ["a learned potential's quench at 7 K/ps in LAMMPS, 4 melts to a run, 4 runs (397 to 402 atoms): 3,207 to 5,267 s each on 4 vCPUs (AMD EPYC, Intel Xeon).", "a learned potential's quench of 6 small cells in LAMMPS (79 atoms): 273 s on 4 vCPUs (AMD EPYC).", "r²SCAN relaxation, 6 runs (79 to 81 atoms): 21 to 65 s each on 16 vCPUs (AMD EPYC, Intel Xeon).", "r²SCAN single point, 6 runs (79 to 81 atoms): 6 to 13 s each on 16 vCPUs (AMD EPYC).", "HSE06 single point, 6 runs (79 to 81 atoms): 13 to 37 s each on 16 vCPUs (AMD EPYC, Intel Xeon)."]}